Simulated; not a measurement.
{"series": "Adsorption of AlMe3 on NHx-ended nitrides", "what_changes": "the nitride", "about": "These values are gathered from the members' own records, and the series may have further members that aren't given here. A pair of members is compared in the methods that have both. The methods disagree on it if two put it in opposite orders, each by more than any stated margin, and it's otherwise too close to tell if one is within that margin. Signs are counted likewise. A percentage is null where the mean size is within the margin. Agreement between methods doesn't show that they're right.", "quantities": [{"quantity": "adsorption energy, in eV", "methods_and_checks": ["Plane-wave PAW DFT, with one adsorbate in a periodic slab's cell. A learned potential proposed the poses, r²SCAN+rVV10 relaxed the best, and the other functionals took its lowest structure, which they relaxed again on metals and left as it was elsewhere, so another form may be lower in them. Each value is for the lowest structure found in which the adsorbate stays whole, counted from the clean slab and the free adsorbate, and is negative for binding. A member that reacted in every start, or in effect in its lowest structure, is missing. Reactions weren't searched for and no barrier was calculated, so a member with no remark on a lower product may be only metastable too. Members can also differ in their cell, as each one's coverage shows, and unlike surfaces in their slab's thickness and in how fully they're ended."], "members": [{"member": "AlN(0001), with NH₂ on three in four of the top Al atoms and NH₃ on the rest", "note": "1.0 per nm²; Al bonded to the surface's N at 2.09 Å; counted from the monomer, though its vapour can be largely dimers; its class is unchecked against measurements", "r²SCAN+rVV10": -1.17, "rev-vdW-DF2": -0.94, "RPBE-D3": -1.02, "HSE06-D3": -1.2, "ωB97M-V": -1.17}, {"member": "β-Si₃N₄(0001) with 6.0 NH₂ and 6.0 NH per nm²", "note": "0.7 per nm²; Al bonded to the surface's N at 2.03 Å; counted from the monomer, though its vapour can be largely dimers; its class is unchecked against measurements", "r²SCAN+rVV10": -1.48, "rev-vdW-DF2": -1.29, "RPBE-D3": -1.37, "HSE06-D3": -1.56, "ωB97M-V": -1.45}, {"member": "TiN(111), with a full layer of NH in the places of the next N", "note": "1.1 per nm²; Al bonded to the surface's N at 2.04 Å; counted from the monomer, though its vapour can be largely dimers; its class is unchecked against measurements", "r²SCAN+rVV10": -1.0, "rev-vdW-DF2": -0.8, "vdW-DF2": -0.47}, {"member": "GaN(0001), with NH₂ on three in four of the top Ga atoms and NH₃ on the rest", "note": "1.0 per nm²; Al bonded to the surface's N at 2.09 Å; counted from the monomer, though its vapour can be largely dimers; its class is unchecked against measurements", "r²SCAN+rVV10": -1.15, "rev-vdW-DF2": -0.91, "RPBE-D3": -0.99, "HSE06-D3": -1.17, "ωB97M-V": -1.13}, {"member": "θ-TaN(0001), with a full layer of NH in the places of the next N", "note": "1.1 per nm²; Al bonded to the surface's N at 2.05 Å; counted from the monomer, though its vapour can be largely dimers; its class is unchecked against measurements", "r²SCAN+rVV10": -0.9, "rev-vdW-DF2": -0.67, "vdW-DF2": -0.37}], "agreement": {"margin": 0.05, "all methods": {"on_each_member's_sign": {"agree": 5, "disagree": 0}, "on_each_pair's_order": {"agree": 9, "disagree": 0, "too_close_to_tell": 1}}, "rev-vdW-DF2 against r²SCAN+rVV10": {"on_each_member's_sign": {"agree": 5, "disagree": 0}, "on_each_pair's_order": {"agree": 9, "disagree": 0, "too_close_to_tell": 1}, "mean_difference": 0.218, "mean_absolute_difference_as_percent_of_the_mean_size": 19.1, "mean_absolute_difference_in_changes_between_members_as_percent_of_their_mean_size": 9.8}, "RPBE-D3 against r²SCAN+rVV10": {"on_each_member's_sign": {"agree": 3, "disagree": 0}, "on_each_pair's_order": {"agree": 2, "disagree": 0, "too_close_to_tell": 1}, "mean_difference": 0.14, "mean_absolute_difference_as_percent_of_the_mean_size": 11.1, "mean_absolute_difference_in_changes_between_members_as_percent_of_their_mean_size": 15.2}, "HSE06-D3 against r²SCAN+rVV10": {"on_each_member's_sign": {"agree": 3, "disagree": 0}, "on_each_pair's_order": {"agree": 2, "disagree": 0, "too_close_to_tell": 1}, "mean_difference": -0.0433, "mean_absolute_difference_as_percent_of_the_mean_size": 3.4, "mean_absolute_difference_in_changes_between_members_as_percent_of_their_mean_size": 18.2}, "ωB97M-V against r²SCAN+rVV10": {"on_each_member's_sign": {"agree": 3, "disagree": 0}, "on_each_pair's_order": {"agree": 2, "disagree": 0, "too_close_to_tell": 1}, "mean_difference": 0.0167, "mean_absolute_difference_as_percent_of_the_mean_size": 1.3, "mean_absolute_difference_in_changes_between_members_as_percent_of_their_mean_size": 9.1}, "vdW-DF2 against r²SCAN+rVV10": {"on_each_member's_sign": {"agree": 2, "disagree": 0}, "on_each_pair's_order": {"agree": 1, "disagree": 0}, "mean_difference": 0.53, "mean_absolute_difference_as_percent_of_the_mean_size": 55.8, "mean_absolute_difference_in_changes_between_members_as_percent_of_their_mean_size": 0.0}}}]}